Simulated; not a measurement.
{"formula": "RaPb3F8", "space_group": "I4/mmm", "property": "Bader charges", "method": {"name": "r²SCAN, with Bader's analysis of the density", "program": "our DFT code", "known_error": "In our tests on over 100 crystals, our DFT code's and VASP's mean charges of an element differed by 0.01 e in the median, and by about 0.3 e at most, in perchlorates, where our DFT code's match a calculation with all the electrons."}, "notes": ["A Bader charge is not an oxidation state: in a salt it's usually smaller, and in an alloy it also counts how the atoms share the space.", "Our own script averages the atoms' charges, and gives any maximum of the density on a bond between two like atoms of a non-metal or metalloid to those atoms.", "The values leave out spin–orbit coupling.", "The remaining notes are on the crystal's structure and ground state.", "Nearly all the compounds of Ra from which the hull is built are copies of like elements' compounds, so a missing competing phase is likelier than usual.", "Without spin–orbit coupling, the gap in r²SCAN of a halide of Tl or Pb is typically about 10% too narrow.", "With spin–orbit coupling a gap in r²SCAN is usually too narrow, so it needn't be nearer the real one than the gap without."], "structure": {"cell": {"a": 6.042, "c": 12.045}, "sites": [["Ra", "2a", 0, 0, 0], ["Pb", "2b", 0, 0, 0.5], ["Pb", "4d", 0, 0.5, 0.25], ["F", "16m", 0.2398, 0.2398, 0.3704]], "relaxed_in": "r²SCAN", "starting_structure": "a guess, made by putting other elements into another crystal's structure, with its cell estimated from like compounds, by learned potentials and a fit to DFT's volumes"}, "values": {"mean_charges_e": {"Ra": 1.75, "Pb": 1.62, "F": -0.83}, "mean_basin_volumes_Å3": {"Ra": 27.2, "Pb": 21.3, "F": 15.5}}, "ground_state": {"method": "r²SCAN", "program": "our DFT code", "energy_above_hull_meV_per_atom": 12, "magnetic_order": "none"}, "notes_on_the_results": {"notes": ["The basins leave out 2% of the cell, where the density is under 0.001 electrons per bohr³."]}, "run_times": {"this_property": ["Our DFT code, r²SCAN single point with Bader charges (12 atoms, 200 k-points): 30 s on 4 vCPUs (Intel Xeon)."]}}